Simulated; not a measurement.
{"formula": "KYNb6Br18", "space_group": "R3", "property": "Bader charges", "method": {"name": "r²SCAN+rVV10, with Bader's analysis of the density", "program": "our DFT code", "known_error": "In our tests on over 100 crystals, our DFT code's and VASP's mean charges of an element differed by 0.01 e in the median, and by about 0.3 e at most, in perchlorates, where our DFT code's match a calculation with all the electrons."}, "notes": ["Sites are numbered by element in the order of the structure's list, and are given only where an element's atoms differ by 0.05 e or more.", "A Bader charge is not an oxidation state: in a salt it's usually smaller, and in an alloy it also counts how the atoms share the space.", "Our own script averages the atoms' charges, and gives any maximum of the density on a bond between two like atoms of a non-metal or metalloid to those atoms.", "The remaining notes are on the crystal's structure and ground state.", "The gap of a halide in r²SCAN+rVV10 is typically 25 to 35% too narrow, by our tests."], "values": {"mean_charges_e": {"K": 0.88, "Y": 2.09, "Nb": 1.23, "Br": -0.58}, "charges_of_unlike_sites_e": {"Br1": -0.66, "Br2": -0.53, "Br3": -0.5, "Br4": -0.69, "Br5": -0.54, "Br6": -0.54}, "mean_basin_volumes_Å3": {"K": 23.4, "Y": 14.9, "Nb": 14.7, "Br": 32.6}}, "structure": {"cell": {"a": 9.735, "c": 26.707}, "sites": [["K", "3a", 0, 0, 0.0019], ["Y", "3a", 0, 0, 0.2803], ["Nb", "9b", 0.0371, 0.1899, 0.8269], ["Nb", "9b", 0.1814, 0.7048, 0.4039], ["Br", "9b", 0.0368, 0.2528, 0.2223], ["Br", "9b", 0.046, 0.2321, 0.6712], ["Br", "9b", 0.0562, 0.2456, 0.4493], ["Br", "9b", 0.1192, 0.7063, 0.0083], ["Br", "9b", 0.1432, 0.7214, 0.7817], ["Br", "9b", 0.1451, 0.7125, 0.5592]], "relaxed_in": "r²SCAN+rVV10", "starting_structure": "a guess, made by putting other elements into another crystal's structure, and relaxing or resizing it with learned potentials"}, "ground_state": {"method": "r²SCAN+rVV10", "program": "our DFT code", "energy_above_hull_meV_per_atom": 0, "magnetic_order": "none"}, "notes_on_the_results": {"notes": ["The basins leave out 2% of the cell, where the density is under 0.001 electrons per bohr³."]}, "run_times": {"this_property": ["Our DFT code, r²SCAN+rVV10 single point with Bader charges (26 atoms, 4×4×4 k-mesh): 50 s on 16 vCPUs (Intel Xeon)."]}}